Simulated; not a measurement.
{"reaction": "Hf(MeCp)2(CH3)2 + HOSiH2OSiH2OH → Hf(OSiH2OSiH2OH)(MeCp)(CH3)2 + MeCpH", "site": "HOSiH2OSiH2OH stands for a pair of neighbouring silanols. The surface is silica.", "what": "Exchange. It breaks Hf–C and H–O, and makes Hf–O and H–C.", "abbreviations": {"MeCpH": "1-methylcyclopentadiene, C6H8", "MeCp": "methylcyclopentadienyl, C6H7"}, "about": "In area-selective deposition, unwanted growth often starts at a few sites or flaws of the surface that should stay bare. This is one first reaction at such a site, of a precursor, a fragment of one, an inhibitor, a co-reactant or a by-product. The second reactant is a small molecule that stands for one site of a surface, and its other groups only cap the bonds that would go on into the solid. It's free in the gas, so it lacks the solid's stiffness, crowding and neighbouring sites, and a cap that bends round and binds can set a value or a trend. Each molecule is taken as a monomer, though some dimerise, as many of Al's do. The entropies and rates are those of two free molecules, so they don't give a chance of sticking to a surface. The reaction was listed by rule, so the same pair may react faster in another way, and its molecules may never have been made. A complex may be held by a cap, and needn't be the lowest. Formulas show which atoms were joined at the start, and no multiple bonds.", "method": {"program": "PySCF 2.15.1, in Gaussian basis sets with density fitting. Elements beyond Kr have scalar-relativistic core potentials, and lighter ones no relativity.", "search": "The learned potential OrbMol-v2 searched each molecule's shapes, conformers and spins. It sought the path from random guesses with the bonds half made, and by drawing the free molecules together, and followed each saddle down on both sides. Isomers of one complex are taken to interconvert freely.", "structures": "The lowest few forms of each molecule and the lowest path's saddles were relaxed in ωB97X-D3(BJ), in def2-TZVP with def2-SVP on C and H. So were that path's intermediates, and the reactants' complex and the deepest one where the potential binds them by over 34 kJ/mol, in one whole spin. That functional also gave the harmonic vibrations (by finite differences), the dipoles, the Mayer bond orders and the Hirshfeld charges, whose free atoms are spherical, spin-restricted Hartree–Fock ones.", "energies": "Single points on those structures in def2-TZVPD, with no counterpoise correction. ωB97M-V is the main method, and each molecule has the spin that is lowest in it. Open shells are unrestricted, and so is a singlet saddle, pair's complex or molecule with a partly filled d shell, where ωB97X-D3(BJ) finds that lower. Those states were tested for stability only in that functional, from which the others start. The d⁰ molecules of Cr, Ru and Os were tested too, unless a doubt says otherwise, but are taken as open shells only where all four functionals prefer that by 8 kJ/mol or more, since exact exchange favours it. Other singlet molecules are restricted and untested. r²SCAN has no exact exchange, and usually puts barriers too low. Spin–orbit coupling is left out, but for the levels of free O, OH and halogen atoms, which are from separate first-order PBE0 runs in our DFT code.", "thermal_terms": "Ideal gases at 1 bar, of rigid rotors with unscaled harmonic vibrations, each in one conformer. The entropy of modes under about 100 cm⁻¹ is damped by Grimme's formula. All the methods share these terms.", "rates": "Transition-state theory from the free reactants over each saddle, with Eckart's tunnelling. That is in series with their meeting, as hard spheres 5 Å across, and with the products' parting, by detailed balance with such a meeting (or for a single product, with its falling apart at kT/h). They're forward rates, in the limit of high pressure, with any complex in a steady state. An error of 10 kJ/mol changes one eightfold at 300 °C. The shared entropies' error can be tenfold too, and isn't in the spread."}, "known_errors": ["Against measurements on small molecules, ωB97M-V missed three of our five marks. Its reaction enthalpies are off by 7 kJ/mol on average (8%) in 27 cases with no transition metal, which passed, and by 20 (24%) in 14 with one, which missed. Its 16 rates of abstraction are off threefold on average, which passed. Its 12 other rates are off twentyfold, and their changes between like cases by 106%, which missed. The worst are its only two of transition metals: Ti(NMe2)4 with NH3 is ten million times too slow, for no known reason, and Fe(CO)4 with H2, which changes spin, 20,000 times too fast. Its 20 activation energies are off by 7 kJ/mol (42%), which missed. In that order CCSD(T), which lacks that Ti case, is off by 6%, 16%, elevenfold, eightfold and 21%. Four more cases have no calculated rate. Nearly all the rates are of silanes and germanes, and none is of Mo, W, Ru, Rh or Ir, nor of an exchange between centres, a silylation, an addition to an oxo or a transfer of O.", "In 47 random cases with a rate, most of them small, a separate search from other random starts gave one over ten times higher in 1 (2%), by 300,000 times, and over ten times lower in 2.", "DFT refines only the potential's lowest saddle for a stage, unless that fails. ", "No site's model was checked against a measurement on a surface. So a small difference between two sites may be chance."], "molecules": {"Hf(MeCp)2(CH3)2": {"spin": "singlet", "reacting_bonds": ["Hf–C 2.49 Å, order 0.36; summed over that group's 5 donor atoms, 1.62"], "charges_e": ["Hf +0.53"], "dipole_D": 1.94, "symmetry_number": 2}, "HOSiH2OSiH2OH": {"spin": "singlet", "reacting_bonds": ["H–O 0.97 Å, order 0.93"], "dipole_D": 2.44, "symmetry_number": 1}, "Hf(OSiH2OSiH2OH)(MeCp)(CH3)2": {"spin": "singlet", "reacting_bonds": ["Hf–O 2.00 Å, order 0.87"], "charges_e": ["Hf +0.64"], "dipole_D": 2.91, "symmetry_number": 1}, "MeCpH": {"spin": "singlet", "reacting_bonds": ["H–C 1.11 Å, order 0.92"], "dipole_D": 0.74, "symmetry_number": 1}}, "reaction_enthalpy_at_298_K_kJ_mol": {"ωB97M-V": -22.0, "PW6B95-D3(BJ)": -14.8, "PBE0-D3(BJ)": -17.7, "r²SCAN-D4": -28.5, "range": "13.7 kJ/mol, 66% of their mean size", "signs": "agree"}, "of_which_zero_point_kJ_mol": -4.7, "reaction_entropy_at_298_K_J_mol_K": 5.4, "ωB97M-V_reaction_free_energy_at_1_bar_kJ_mol": {"100 °C": -23.9, "200 °C": -24.1, "300 °C": -24.3, "400 °C": -24.3}, "paths": [{"whole_spin": "singlet", "tries": 272, "path": "The lowest found. A lower one may exist.", "stages": [{"saddle_between": "the reactants' complex and the products' complex, by descents on the potential, whose saddle is like this one", "imaginary_mode_cm-1": "1101i", "enthalpy_over_the_free_reactants_at_298_K_kJ_mol": {"ωB97M-V": 49.3, "PW6B95-D3(BJ)": 49.2, "PBE0-D3(BJ)": 36.9, "r²SCAN-D4": 27.6, "range": "21.7 kJ/mol, 53% of their mean size", "signs": "agree"}, "of_which_zero_point_kJ_mol": -10.2, "entropy_at_298_K_J_mol_K": -215.5, "parting": ["Hf–C 3.32 Å, order 0.16; summed over that group's 5 donor atoms, 0.30", "H–O 1.17 Å, order 0.41"], "forming": ["Hf–O 2.19 Å, order 0.50", "H–C 1.49 Å, order 0.46"], "other_bonds_between_the_two": ["Hf–O 2.35 Å, order 0.36", "C–H 1.93 Å, order 0.13"], "charge_on_the_first_reactants_atoms_e": -0.03, "structure_Å": "Hf 0.00 0.00 0.00; C 0.66 -2.05 0.63; H 1.45 -2.04 1.40; H 1.06 -2.62 -0.24; H -0.18 -2.64 1.03; C -1.39 -0.82 -1.56; H -1.65 -0.06 -2.32; H -2.33 -1.14 -1.10; H -0.97 -1.69 -2.09; C 1.22 -0.39 -3.34; H 1.25 -1.48 -3.19; H 2.02 -0.12 -4.05; H 0.26 -0.12 -3.79; C 1.44 0.34 -2.04; C 0.92 1.61 -1.68; H 0.20 2.19 -2.27; C 1.46 1.99 -0.43; H 1.28 2.92 0.09; C 2.32 0.94 0.00; H 2.87 0.91 0.94; C 2.30 -0.07 -0.99; H 2.85 -1.01 -0.95; C -3.85 1.85 3.62; H -3.13 2.63 3.94; H -4.51 2.29 2.87; H -4.46 1.59 4.50; C -3.15 0.63 3.08; C -2.16 -0.12 3.74; H -1.76 0.09 4.73; C -1.81 -1.24 2.91; H -1.09 -2.02 3.16; C -2.57 -1.17 1.74; H -2.58 -1.91 0.94; C -3.39 0.01 1.81; H -4.28 0.20 1.19; O 0.30 0.60 2.25; H -0.44 0.09 2.69; Si 0.46 2.14 2.88; H 1.86 2.54 2.65; H 0.13 2.09 4.32; O -0.53 3.17 2.10; Si -1.56 3.00 0.84; H -2.90 3.47 1.23; H -1.04 3.79 -0.30; O -1.62 1.42 0.42; H -2.42 0.82 1.03"}], "lowest_complexes_found": [{"what": "the products' complex", "enthalpy_over_the_free_reactants_at_298_K_kJ_mol": {"ωB97M-V": -58.6, "PW6B95-D3(BJ)": -53.3, "PBE0-D3(BJ)": -53.7, "r²SCAN-D4": -60.0, "range": "6.7 kJ/mol, 12% of their mean size", "signs": "agree"}, "entropy_at_298_K_J_mol_K": -189.2, "parting": ["Hf–C 4.07 Å, order 0.03", "H–O 3.00 Å, order 0.00"], "forming": ["Hf–O 2.01 Å, order 0.85", "H–C 1.10 Å, order 0.90"], "other_bonds_between_the_two": ["Hf–O 2.45 Å, order 0.27"], "charge_on_the_first_reactants_atoms_e": 0.19}, {"what": "the reactants' complex", "enthalpy_over_the_free_reactants_at_298_K_kJ_mol": {"ωB97M-V": -33.9, "PW6B95-D3(BJ)": -35.1, "PBE0-D3(BJ)": -33.6, "r²SCAN-D4": -32.3, "range": "2.8 kJ/mol, 8% of their mean size", "signs": "agree"}, "entropy_at_298_K_J_mol_K": -180.4, "parting": ["Hf–C 2.48 Å, order 0.35; summed over that group's 5 donor atoms, 1.54", "H–O 0.97 Å, order 0.91"], "forming": ["Hf–O 5.34 Å, order 0.00", "H–C 2.40 Å, order 0.03"], "charge_on_the_first_reactants_atoms_e": 0.09}]}], "rates": {"°C": [100, 200, 300, 400], "log10_rate_constant_cm3_per_molecule_and_s": {"ωB97M-V": [-24.3, -22.8, -21.9, -21.1], "PW6B95-D3(BJ)": [-24.3, -22.8, -21.9, -21.1], "PBE0-D3(BJ)": [-22.5, -21.5, -20.7, -20.2], "r²SCAN-D4": [-21.2, -20.5, -19.9, -19.5], "range": [3.1, 2.3, 2.0, 1.6]}, "ωB97M-V_log10_chance_per_collision": [-14.6, -13.3, -12.3, -11.7], "ωB97M-V_limited_at_300_°C_by": "a saddle", "ωB97M-V_tunnelling_factor_at_the_highest_saddle": [2.4, 1.7, 1.4, 1.3]}, "doubts": ["Some of these results are doubtful; see the notes after them."], "notes_on_the_results": {"doubts": ["In the product the new group has bent back and binds the metal again (Hf–O 2.48 Å, order 0.24), which lowers its enthalpy and entropy. A surface may not allow that, unless it's by a neighbouring group of the site itself.", "The proton passes straight from the first OH. ", "The highest saddle is also held by another of the model's groups (Hf–O 2.35 Å, order 0.36; C–H 1.93 Å, order 0.13). Unless that is a neighbouring group of the site itself, a surface may not offer it, so the saddle may lie too low.", "On the potential the singlet saddle's descent towards the reactants stops in a strained form, about 50 kJ/mol over them. The way between the two wasn't sought, so the barrier may be higher."]}, "run_times": ["search over shapes, conformers and spins, with the learned potential OrbMol-v2, 2 runs (32 to 35 atoms): 176 to 327 s each on 16 vCPUs (AMD EPYC, Intel Xeon).", "ωB97X-D3(BJ) relaxations and vibrations, and single points in four functionals, in PySCF, 2 runs (32 to 35 atoms): 4,568 to 8,554 s each on 16 vCPUs (AMD EPYC).", "search over shapes, conformers and spins, with the learned potential OrbMol-v2, 2 runs (11 to 14 atoms): 27 to 36 s each on 4 vCPUs (AMD EPYC, Intel Xeon).", "ωB97X-D3(BJ) relaxations and vibrations, and single points in four functionals, in PySCF (11 atoms): 267 s on 8 vCPUs (AMD EPYC).", "ωB97X-D3(BJ) relaxations and vibrations, and single points in four functionals, in PySCF (14 atoms): 354 s on 4 vCPUs (AMD EPYC).", "search for a reaction's path, with the learned potential OrbMol-v2 (46 atoms): 3,715 s on 16 vCPUs (Intel Xeon).", "ωB97X-D3(BJ) saddle search and vibrations, and single points in four functionals, in PySCF (46 atoms): 14,018 s on 32 vCPUs (AMD EPYC).", "ωB97X-D3(BJ) relaxation of a complex, its vibrations, and single points in four functionals, in PySCF, 2 runs (46 atoms): 15,579 to 16,490 s each on 32 vCPUs (Intel Xeon).", "search for a reaction's path, with the learned potential OrbMol-v2 (46 atoms): 3,001 s on 32 vCPUs (AMD EPYC)."]}